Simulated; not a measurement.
{"reaction": "RhCp + H2S → RhHCp(SH)", "what": "Oxidative addition in the gas: the metal inserts into the S–H bond of H2S.", "abbreviations": {"Cp": "cyclopentadienyl, C5H5"}, "about": "One reaction of two uncharged molecules in the gas. The first is a precursor for atomic layer or chemical vapour deposition, a fragment of one or the product of its earlier exchanges, and the other a co-reactant, etchant, by-product or radical that it may meet. Such reactions run where doses overlap, and are only analogues of those on a surface. The reaction was listed by rule, so the same pair may react faster in another way, and its molecules may never have been made. Each is taken as a monomer, though some, such as BH3 and many of Al's, dimerise. Formulas show which atoms are joined, and no multiple bonds.", "method": {"program": "PySCF 2.15.1, in Gaussian basis sets with density fitting. Elements beyond Kr have scalar-relativistic core potentials, and lighter ones no relativity.", "search": "The learned potential OrbMol-v2 searched each molecule's shapes, conformers and spins. It sought the path from random guesses with the bonds half made, and by drawing the free molecules together, and followed each saddle down on both sides. Isomers of one complex are taken to interconvert freely.", "structures": "The lowest few forms of each molecule and the lowest path's saddles were relaxed in ωB97X-D3(BJ), in def2-TZVP with def2-SVP on C and H. So were that path's intermediates, and the reactants' complex and the deepest one where the potential binds them by over 34 kJ/mol, in one whole spin. That functional also gave the harmonic vibrations (by finite differences), the dipoles, the Mayer bond orders and the Hirshfeld charges, whose free atoms are spherical, spin-restricted Hartree–Fock ones.", "energies": "Single points on those structures in def2-TZVPD, with no counterpoise correction. ωB97M-V is the main method, and each molecule has the spin that is lowest in it. Open shells are unrestricted, and so is a singlet saddle, pair's complex or molecule with a partly filled d shell, where ωB97X-D3(BJ) finds that lower. Those states were tested for stability only in that functional, from which the others start. The d⁰ molecules of Cr, Ru and Os were tested too, unless a doubt says otherwise, but are taken as open shells only where all four functionals prefer that by 8 kJ/mol or more, since exact exchange favours it. Other singlet molecules are restricted and untested. r²SCAN has no exact exchange, and usually puts barriers too low. Spin–orbit coupling is left out, but for the levels of free O, OH and halogen atoms, which are from separate first-order PBE0 runs in our DFT code.", "CCSD(T)": "On restricted Hartree–Fock orbitals with a frozen core, in def2-TZVPP, plus MP2's change on going to def2-QZVPP. It isn't extrapolated to a complete basis. Transition metals' outer s and p shells, and the d shells of Ga to Br and In to I, are correlated in these valence bases with no counterpoise correction, which overbinds their saddles and complexes (by up to 26 kJ/mol, or 39%, in a few tests in MP2).", "thermal_terms": "Ideal gases at 1 bar, of rigid rotors with unscaled harmonic vibrations, each in one conformer. The entropy of modes under about 100 cm⁻¹ is damped by Grimme's formula. All the methods share these terms.", "rates": "Transition-state theory from the free reactants over each saddle, with Eckart's tunnelling. That is in series with their meeting, as hard spheres 5 Å across, and with the products' parting, by detailed balance with such a meeting (or for a single product, with its falling apart at kT/h). They're forward rates, in the limit of high pressure, with any complex in a steady state. An error of 10 kJ/mol changes one eightfold at 300 °C. The shared entropies' error can be tenfold too, and isn't in the spread."}, "known_errors": ["Against measurements on small molecules, ωB97M-V missed three of our five marks. Its reaction enthalpies are off by 7 kJ/mol on average (8%) in 27 cases with no transition metal, which passed, and by 20 (24%) in 14 with one, which missed. Its 16 rates of abstraction are off threefold on average, which passed. Its 12 other rates are off twentyfold, and their changes between like cases by 106%, which missed. The worst are its only two of transition metals: Ti(NMe2)4 with NH3 is ten million times too slow, for no known reason, and Fe(CO)4 with H2, which changes spin, 20,000 times too fast. Its 20 activation energies are off by 7 kJ/mol (42%), which missed. In that order CCSD(T), which lacks that Ti case, is off by 6%, 16%, elevenfold, eightfold and 21%. Four more cases have no calculated rate. Nearly all the rates are of silanes and germanes, and none is of Mo, W, Ru, Rh or Ir, nor of an exchange between centres, a silylation, an addition to an oxo or a transfer of O.", "In 47 random cases with a rate, most of them small, a separate search from other random starts gave one over ten times higher in 1 (2%), by 300,000 times, and over ten times lower in 2.", "DFT refines only the potential's lowest saddle for a stage, unless that fails. "], "molecules": {"RhCp": {"spin": "triplet", "other_spins_over_it_kJ_mol": {"singlet, as one determinant that mixes spins (⟨S²⟩ is 1.01 in ωB97M-V), so the pure spin's gap can be twice this": {"ωB97M-V": 27.8, "PW6B95-D3(BJ)": 25.3, "PBE0-D3(BJ)": 26.3, "r²SCAN-D4": 24.7}}, "charges_e": ["Rh +0.23"], "dipole_D": 1.63, "symmetry_number": 5}, "H2S": {"spin": "singlet", "reacting_bonds": ["S–H 1.34 Å, order 0.99"], "charges_e": ["S -0.13"], "dipole_D": 1.16, "symmetry_number": 2}, "RhHCp(SH)": {"spin": "singlet", "reacting_bonds": ["Rh–S 2.20 Å, order 1.12", "Rh–H 1.56 Å, order 0.89"], "charges_e": ["Rh +0.25"], "dipole_D": 3.86, "symmetry_number": 1}}, "the_parted_bond_in_the_product": "S–H 2.58 Å, order 0.06", "reaction_enthalpy_at_298_K_kJ_mol": {"ωB97M-V": -176.2, "PW6B95-D3(BJ)": -189.4, "PBE0-D3(BJ)": -200.5, "r²SCAN-D4": -246.1, "CCSD(T)": -221.6, "range": "69.9 kJ/mol, 34% of their mean size", "signs": "agree"}, "of_which_zero_point_kJ_mol": 11.0, "reaction_entropy_at_298_K_J_mol_K": -155.3, "ωB97M-V_reaction_free_energy_at_1_bar_kJ_mol": {"100 °C": -117.9, "200 °C": -101.8, "300 °C": -85.9, "400 °C": -70.1}, "paths": [{"whole_spin": "singlet", "tries": 80, "path": "The lowest found. A lower one may exist.", "stages": [{"saddle_between": "the reactants' complex and the product, by descents in DFT", "imaginary_mode_cm-1": "468i", "enthalpy_over_the_free_reactants_at_298_K_kJ_mol": {"ωB97M-V": -53.7, "PW6B95-D3(BJ)": -61.7, "PBE0-D3(BJ)": -70.2, "r²SCAN-D4": -89.7, "range": "36.0 kJ/mol, 52% of their mean size", "signs": "agree"}, "of_which_zero_point_kJ_mol": 2.6, "entropy_at_298_K_J_mol_K": -132.2, "parting": ["S–H 1.38 Å, order 0.85"], "forming": ["Rh–S 2.39 Å, order 0.56", "Rh–H 2.13 Å, order 0.11"], "charge_on_the_first_reactants_atoms_e": -0.1, "spin_on_them": -0.01, "structure_Å": "Rh 0.00 0.00 0.00; C 1.98 0.71 -0.98; H 2.96 0.27 -0.79; C 1.06 0.29 -1.99; H 1.22 -0.50 -2.72; C -0.09 1.13 -1.92; H -0.96 1.10 -2.58; C 0.11 2.05 -0.84; H -0.57 2.85 -0.54; C 1.40 1.80 -0.28; H 1.86 2.35 0.55; S 0.03 -1.97 1.36; H -0.12 -2.13 0.00; H 1.33 -2.28 1.36"}]}, {"whole_spin": "triplet", "tries": 336, "path": "The lowest found. A lower one may exist.", "stages": [{"saddle_between": "an intermediate with both the old and the new bonds and the product, by descents in DFT", "imaginary_mode_cm-1": "603i", "enthalpy_over_the_free_reactants_at_298_K_kJ_mol": {"ωB97M-V": -77.6, "PW6B95-D3(BJ)": -90.1, "PBE0-D3(BJ)": -105.4, "r²SCAN-D4": -140.1, "CCSD(T)": -103.1, "range": "62.5 kJ/mol, 61% of their mean size", "signs": "agree"}, "of_which_zero_point_kJ_mol": 1.1, "entropy_at_298_K_J_mol_K": -133.7, "parting": ["S–H 1.72 Å, order 0.42"], "forming": ["Rh–S 2.28 Å, order 0.82", "Rh–H 1.62 Å, order 0.55"], "charge_on_the_first_reactants_atoms_e": 0.09, "spin_on_them": 1.73, "structure_Å": "Rh 0.00 0.00 0.00; C 0.85 -0.91 -1.93; H 0.36 -0.80 -2.89; C 0.68 -1.99 -1.02; H 0.03 -2.85 -1.16; C 1.51 -1.75 0.12; H 1.60 -2.39 0.99; C 2.20 -0.52 -0.09; H 2.93 -0.07 0.58; C 1.79 0.01 -1.35; H 2.16 0.92 -1.82; S -2.19 0.25 0.57; H -2.20 1.52 1.01; H -1.23 0.73 -0.77"}], "lowest_complexes_found": [{"what": "the reactants' complex", "enthalpy_over_the_free_reactants_at_298_K_kJ_mol": {"ωB97M-V": -93.1, "PW6B95-D3(BJ)": -97.5, "PBE0-D3(BJ)": -109.1, "r²SCAN-D4": -127.4, "range": "34.3 kJ/mol, 32% of their mean size", "signs": "agree"}, "entropy_at_298_K_J_mol_K": -118.8, "parting": ["S–H 1.35 Å, order 0.95"], "forming": ["Rh–S 2.33 Å, order 0.63", "Rh–H 3.02 Å, order 0.00"], "charge_on_the_first_reactants_atoms_e": -0.13, "spin_on_them": 1.92}]}], "rates": {"whole_spin": "triplet", "°C": [100, 200, 300, 400], "log10_rate_constant_cm3_per_molecule_and_s": {"ωB97M-V": [-9.4, -9.3, -9.3, -9.3], "PW6B95-D3(BJ)": [-9.4, -9.3, -9.3, -9.3], "PBE0-D3(BJ)": [-9.4, -9.3, -9.3, -9.3], "r²SCAN-D4": [-9.4, -9.3, -9.3, -9.3], "CCSD(T)": [-9.4, -9.3, -9.3, -9.3], "range": [0.0, 0.0, 0.0, 0.0]}, "ωB97M-V_log10_chance_per_collision": [0.0, 0.0, 0.0, 0.0], "ωB97M-V_limited_at_300_°C_by": "the reactants' meeting, so this is only a ceiling, and the need to line up can make the real rate far lower", "ωB97M-V_tunnelling_factor_at_the_highest_saddle": [1.0, 1.0, 1.0, 1.0]}, "doubts": ["A single product has to lose its energy in collisions, so at a reactor's low pressure the rate can be far lower, or the product may fall apart in another way.", "Some of these results are doubtful; see the notes after them."], "notes_on_the_results": {"doubts": ["The singlet saddle mixes spins (⟨S²⟩ is 0.98 in ωB97M-V, for 0), so one determinant describes it poorly, and nothing was projected out.", "In DFT the triplet path stops at an intermediate, and the rest of the way wasn't followed, so a higher saddle may have been missed.", "The rate is the triplet path's, which the products in their lowest spins can reach only by a change of spin. That crossing wasn't calculated, and can make it far slower, unless they can first form in that spin at little cost.", "Its highest saddle lies below the free reactants in electronic energy, where transition-state theory overstates the rate. No barrier was sought on the way into the complex before it."]}, "run_times": ["search over shapes, conformers and spins, with the learned potential OrbMol-v2, 3 runs (3 to 14 atoms): 6 to 71 s each on 4 vCPUs (AMD EPYC, Intel Xeon).", "ωB97X-D3(BJ) relaxations and vibrations, and single points in four functionals, in PySCF, 2 runs (11 to 14 atoms): 617 to 1,217 s each on 8 vCPUs (AMD EPYC).", "ωB97X-D3(BJ) relaxations and vibrations, and single points in four functionals, in PySCF (3 atoms): 7 s on 4 vCPUs (Intel Xeon).", "search for a reaction's path, with the learned potential OrbMol-v2, 3 runs (14 atoms): 347 to 904 s each on 16 vCPUs (AMD EPYC, Intel Xeon).", "ωB97X-D3(BJ) single points along a path, and a saddle search from its top, in PySCF (14 atoms): 3,514 s on 8 vCPUs (AMD EPYC).", "ωB97X-D3(BJ) saddle search and vibrations, and single points in four functionals, in PySCF (14 atoms): 2,077 s on 8 vCPUs (AMD EPYC).", "ωB97X-D3(BJ) relaxation of a complex, its vibrations, and single points in four functionals, in PySCF (14 atoms): 1,080 s on 8 vCPUs (AMD EPYC).", "CCSD(T) in a triple-zeta basis, and MP2 in that and a quadruple-zeta one, in PySCF (14 atoms): 12,949 s on 32 vCPUs (Intel Xeon).", "CCSD(T) in a triple-zeta basis, and MP2 in that and a quadruple-zeta one, in PySCF, 2 runs (11 to 14 atoms): 3,048 to 3,381 s each on 16 vCPUs (AMD EPYC, Intel Xeon).", "CCSD(T) in a triple-zeta basis, and MP2 in that and a quadruple-zeta one, in PySCF (3 atoms): 4 s on 4 vCPUs (AMD EPYC)."]}